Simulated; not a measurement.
{"series": "Paramagnetic pairs with Mg on a site of Zr in monoclinic ZrO₂, at the charge +1", "what_changes": "its partner (a small v is a vacancy)", "about": "These values are gathered from the members' own records, and the series may have further members that aren't given here. A pair of members is compared in the methods that have both. The methods disagree on it if two put it in opposite orders, each by more than any stated margin, and it's otherwise too close to tell if one is within that margin. Signs are counted likewise. A percentage is null where the mean size is within the margin. Agreement between methods doesn't show that they're right.", "quantities": [{"quantity": "the principal hyperfine coupling of ¹⁷O, for the shell and along the axis where it's largest in HSE06, in MHz", "methods_and_checks": ["These are calculated by DFT in VASP, in HSE06, a dielectric-dependent PBE0, r²SCAN and PBEsol, all at HSE06's static structure, with no spin–orbit coupling. Even in the hybrids, a small isotropic part can be off by tens of per cent or more for that reason, as each record's tests on radicals show. Each cell has one k-point. For the same spin density a coupling goes as 1/S. Against measured couplings, HSE06's median error in size was 7% for nuclei other than transition-metal guests' own, which passed our check, and 39% for those, which missed it: d³ and d⁵ ions were too small, and the d⁷ and d⁸ ions of Co, Ni and Cu too large."], "members": [{"member": "C_O, S = 1/2", "note": "on site 2 of O's 2 kinds (3 Zr at a mean 2.09 Å in the crystal); a small coupling of Zr is rough; never the lowest charge", "HSE06": -59.5, "DD-PBE0": -58.4, "r²SCAN": -68.3, "PBEsol": -51.5}, {"member": "v_O, S = 1/2", "note": "on site 2 of O's 2 kinds (3 Zr at a mean 2.09 Å in the crystal); a small coupling of Zr is rough; never the lowest charge", "HSE06": -293.0, "DD-PBE0": -284.0, "r²SCAN": -320.0, "PBEsol": -210.0}], "agreement": {"margin": 1.0, "all methods": {"on_each_member's_sign": {"agree": 2, "disagree": 0}, "on_each_pair's_order": {"agree": 1, "disagree": 0}}, "DD-PBE0 against HSE06": {"on_each_member's_sign": {"agree": 2, "disagree": 0}, "on_each_pair's_order": {"agree": 1, "disagree": 0}, "mean_difference": 5.05, "mean_absolute_difference_as_percent_of_the_mean_size": 2.9, "mean_absolute_difference_in_changes_between_members_as_percent_of_their_mean_size": 3.4}, "r²SCAN against HSE06": {"on_each_member's_sign": {"agree": 2, "disagree": 0}, "on_each_pair's_order": {"agree": 1, "disagree": 0}, "mean_difference": -17.9, "mean_absolute_difference_as_percent_of_the_mean_size": 10.2, "mean_absolute_difference_in_changes_between_members_as_percent_of_their_mean_size": 7.8}, "PBEsol against HSE06": {"on_each_member's_sign": {"agree": 2, "disagree": 0}, "on_each_pair's_order": {"agree": 1, "disagree": 0}, "mean_difference": 45.5, "mean_absolute_difference_as_percent_of_the_mean_size": 25.8, "mean_absolute_difference_in_changes_between_members_as_percent_of_their_mean_size": 32.1}}}, {"quantity": "the principal hyperfine coupling of ⁹¹Zr, for the shell and along the axis where it's largest in HSE06, in MHz", "methods_and_checks": ["These are calculated by DFT in VASP, in HSE06, a dielectric-dependent PBE0, r²SCAN and PBEsol, all at HSE06's static structure, with no spin–orbit coupling. Even in the hybrids, a small isotropic part can be off by tens of per cent or more for that reason, as each record's tests on radicals show. Each cell has one k-point. For the same spin density a coupling goes as 1/S. Against measured couplings, HSE06's median error in size was 7% for nuclei other than transition-metal guests' own, which passed our check, and 39% for those, which missed it: d³ and d⁵ ions were too small, and the d⁷ and d⁸ ions of Co, Ni and Cu too large."], "members": [{"member": "C_O, S = 1/2", "note": "on site 2 of O's 2 kinds (3 Zr at a mean 2.09 Å in the crystal); a small coupling of Zr is rough; never the lowest charge", "HSE06": -32.5, "DD-PBE0": -31.7, "r²SCAN": -29.4, "PBEsol": -34.2}, {"member": "v_O, S = 1/2", "note": "on site 2 of O's 2 kinds (3 Zr at a mean 2.09 Å in the crystal); a small coupling of Zr is rough; never the lowest charge", "HSE06": 10.1, "DD-PBE0": 10.0, "r²SCAN": 9.44, "PBEsol": 7.3}], "agreement": {"margin": 1.0, "all methods": {"on_each_member's_sign": {"agree": 2, "disagree": 0}, "on_each_pair's_order": {"agree": 1, "disagree": 0}}, "DD-PBE0 against HSE06": {"on_each_member's_sign": {"agree": 2, "disagree": 0}, "on_each_pair's_order": {"agree": 1, "disagree": 0}, "mean_difference": 0.35, "mean_absolute_difference_as_percent_of_the_mean_size": 2.1, "mean_absolute_difference_in_changes_between_members_as_percent_of_their_mean_size": 2.1}, "r²SCAN against HSE06": {"on_each_member's_sign": {"agree": 2, "disagree": 0}, "on_each_pair's_order": {"agree": 1, "disagree": 0}, "mean_difference": 1.22, "mean_absolute_difference_as_percent_of_the_mean_size": 8.8, "mean_absolute_difference_in_changes_between_members_as_percent_of_their_mean_size": 8.8}, "PBEsol against HSE06": {"on_each_member's_sign": {"agree": 2, "disagree": 0}, "on_each_pair's_order": {"agree": 1, "disagree": 0}, "mean_difference": -2.25, "mean_absolute_difference_as_percent_of_the_mean_size": 10.6, "mean_absolute_difference_in_changes_between_members_as_percent_of_their_mean_size": 2.6}}}]}